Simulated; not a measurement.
{"subject": "A substitution in water: the Ge–O bond of GeH₂(GeH₃)–OH, attacked in water by OH⁻, with 3 further water molecules", "context": "The cluster is a free molecule that stands for one site of germanium, with no lattice to hold it. The etchant is met in TMAH, KOH and ammonia baths. Clusters and etchants are crossed systematically, so this needn't be a workable etch, and one step's rate isn't a film's etch rate.", "cluster_smiles": "[GeH3][GeH2:1][OH:2]", "etchant_smiles": "[OH-:3]", "numbered_atoms": "1 is the centre, 2 leaves it, and 3 or an atom like it attacks. Protons on N, O, S and halogens are free to move, so the names are of the starting forms.", "total_charge": -1, "method": {"search": "A learned potential (OrbMol-v2), with a correction for the solvent that we fitted to DFT, searched at random for the complexes, intermediates and saddles, with protons passing directly or by way of the other molecules. It kept only paths on which the named etchant breaks the named bond, though a water may bind the centre too, and which leave the cluster's other bonds whole. So an attack by another of the molecules, on another bond or on a capping group may be faster. Most of that search ran on a quicker network that we taught to copy the potential, which then refined the lowest. All structures are closed shells, so no path by way of radicals, or of the solid's own electrons and holes, was searched.", "structures_and_vibrations": "B3LYP-D4 in PySCF, in a C-PCM continuum of water with SMD's radii (but at least 2 Å for metals), then converged the lowest candidates, followed each saddle downhill to both its ends by relaxations in short steps, and gave the vibrations, by differences of its forces. Its basis is def2-SVP on H to F, and def2-TZVP on heavier atoms without the main groups' f functions, with diffuse functions on N, chalcogens and halogens. Every structure, vibration and energy here is from DFT or beyond. ", "energies": "Final energies are single points by PySCF, in the def2-TZVPD basis with density fitting, in SMD's continuum of water at 25 °C, with SMD18's radii for Br and I and at least 2 Å for each metal. Elements past Kr have def2's scalar-relativistic core potentials, and there is no other relativity, no spin–orbit coupling and no counterpoise correction. The second continuum is C-PCM, with 1.2 times the van der Waals radii (1.32 Å for H, and at least 2.4 Å for metals) and no surface tensions. The values in a vacuum are on the same structures. There most ions with two or more negative charges don't bind their last electrons, which only the basis holds in.", "charges_and_bond_orders": "Charges, Wiberg's bond orders (both in intrinsic atomic orbitals) and frontier levels are ωB97M-V's in SMD. Atoms are numbered by their lines in that point's own structure, and angles are in degrees.", "free_energies": "A free energy adds to each method's energy the zero-point and thermal terms of a rigid rotor and harmonic oscillator, with Grimme's free-rotor entropy for soft modes, at 1 mol/L. Each state is the lowest arrangement that was found for it, with no symmetry number or entropy of conformers, so values are for one bond. Changes of conformer and of hydrogen bonds, the moves of protons away from an intermediate's centre or within the reactants' and products' complexes, and a metal's uptake of water are all taken to be fast.", "barriers_and_rates": "The barrier is the largest rise in free energy along the path, from the separate reactants, their complex, or any intermediate that is reached before that rise's top. B3LYP-D4, with estimated thermal terms, judges which minima off the path are so reached. But where such a minimum seemed deep enough to raise the barrier, and its way in lay within about 30 kJ/mol of that top, ωB97M-V at 25 °C settles it for all methods. Every method's barrier is along the path that is lowest by ωB97M-V, which needn't be its own lowest. Rates are Eyring's, with no tunnelling or recrossing. The continuum is that of pure water at 25 °C at every temperature, which is a rough stand-in for a hot or concentrated bath, and its own entropy is counted in the energy. Bringing molecules together costs a gas's entropy here, so a barrier from the separate reactants probably grows too fast with temperature, by roughly 15 kJ/mol in 100 K, and these rates give no reliable activation energy."}, "known_errors": "These calculations missed their check against measurements, in every method. On 31 measured rates of molecules in water, ωB97M-V's barriers are 13 kJ/mol (17%) off on average, which is over a hundredfold in rate. It orders 49 of 53 clearly different pairs of molecules' rates rightly, but its differences are about as far off as the measured ones are large. Against 19 etch rates of Si, Ge and their compounds, each taken as one site's barrier, it's 27 kJ/mol (30%) off, and orders only 16 of 21 clear pairs rightly, so it doesn't predict selectivities. Its 22 activation energies are 30 kJ/mol (51%) too low on average. No molecule tested an oxidation, fluoride's attack on Si, or any bond of Si or Ge but Si–O, and nothing tested HfO₂, ZrO₂, a low-k film or any III–V compound but AlN. Water's own path also runs in such a bath, so a barrier above water's doesn't mean that this etchant slows the step. In our own tests, three new searches in place of the one, with an earlier and less thorough way of following them up, moved 102 barriers by 4 kJ/mol (6%) on average, 13 of them by over 10, and by at most 26. Converging and vibrating the structures again in a triple-zeta basis on every atom moved 21 smaller cases' barriers by 1.2 kJ/mol (1.4%) on average, and by at most 4. The forces leave out the grid's response. Adding it, on a finer grid, moved 34 structures' free energies by 0.3 kJ/mol on average (0.4% of a typical barrier), and by at most 3.", "separate_reactants": {"about": "The zero of every level is the cluster alone at 1 mol/L, and the etchant together with its waters at 1 mol/L, each in the continuum.", "cluster": {"centre": "Ge2", "centre's_charge": 0.71, "centre's_neighbours": [{"atoms": "Ge2–O1", "group": "OH, which leaves", "length_ang": 1.837, "bond_order": 0.73, "charge": -0.9, "hydrogen_bonds_accepted": 0}, {"atoms": "Ge2–Ge3", "group": "GeH₃", "length_ang": 2.438, "bond_order": 0.96, "charge": 0.25, "angle_from_the_leaving_atom": 110}, {"atoms": "Ge2–H5", "group": "H", "length_ang": 1.545, "bond_order": 0.93, "charge": -0.11, "angle_from_the_leaving_atom": 107}, {"atoms": "Ge2–H6", "group": "H", "length_ang": 1.539, "bond_order": 0.95, "charge": -0.1, "angle_from_the_leaving_atom": 102}], "highest_filled_eV": -9.608, "lowest_empty_eV": 1.107}, "etchant_with_its_waters": {"molecules": "OH⁻ + 3 H₂O", "highest_filled_eV": -9.85}}, "mechanism": "associative: the centre takes a new group, and the bond breaks afterwards", "lowest_path_found": [{"point": "the reactants' complex", "molecules": "Ge₂H₅O⁻ + 4 H₂O", "free_energy_at_25_C_kJ_per_mol": {"ωB97M-V": 16.9, "PBE0-D3(BJ)": 11.9, "r²SCAN-D4": 8.2, "LC-ωPBE-D3(BJ)": 18.4, "ωB97M-V in C-PCM": 9.7}, "energy_without_thermal_terms_by_ωB97M-V_kJ_per_mol": -44.7, "centre": "Ge2", "centre's_charge": 0.69, "centre's_neighbours": [{"atoms": "Ge2–O3", "group": "O, which leaves", "length_ang": 1.781, "bond_order": 0.87, "charge": -0.96, "hydrogen_bonds_accepted": 3}, {"atoms": "Ge2–Ge1", "group": "GeH₃", "length_ang": 2.445, "bond_order": 0.95, "charge": 0.21, "angle_from_the_leaving_atom": 110}, {"atoms": "Ge2–H11", "group": "H", "length_ang": 1.554, "bond_order": 0.92, "charge": -0.13, "angle_from_the_leaving_atom": 109}, {"atoms": "Ge2–H12", "group": "H", "length_ang": 1.554, "bond_order": 0.92, "charge": -0.13, "angle_from_the_leaving_atom": 110}], "imaginary_modes_counted_as_real_per_cm": ["59i"]}, {"point": "saddle 1", "what": "Between the two ends of its descents, Ge2–O6 forms and H17 moves from O6 to O7.", "unstable_mode_per_cm": "802i", "that_mode_mostly_changes": ["O7–H17", "O6–H17"], "free_energy_at_25_C_kJ_per_mol": {"ωB97M-V": 39.7, "PBE0-D3(BJ)": 42.0, "r²SCAN-D4": 33.8, "LC-ωPBE-D3(BJ)": 44.0, "ωB97M-V in C-PCM": 33.6}, "energy_without_thermal_terms_by_ωB97M-V_kJ_per_mol": -16.2, "centre": "Ge2", "centre's_charge": 0.67, "centre's_neighbours": [{"atoms": "Ge2–O3", "group": "OH, which leaves", "length_ang": 1.921, "bond_order": 0.58, "charge": -0.9, "hydrogen_bonds_accepted": 1}, {"atoms": "Ge2–Ge1", "group": "GeH₃", "length_ang": 2.431, "bond_order": 0.96, "charge": 0.24, "angle_from_the_leaving_atom": 101}, {"atoms": "Ge2–O6", "group": "OH₂", "length_ang": 2.423, "bond_order": 0.21, "charge": -0.88, "hydrogen_bonds_accepted": 0, "angle_from_the_leaving_atom": 174}, {"atoms": "Ge2–H11", "group": "H", "length_ang": 1.54, "bond_order": 0.93, "charge": -0.11, "angle_from_the_leaving_atom": 100}, {"atoms": "Ge2–H12", "group": "H", "length_ang": 1.532, "bond_order": 0.94, "charge": -0.1, "angle_from_the_leaving_atom": 93}], "other_changing_bonds": [{"atoms": "O6–H17", "length_ang": 1.183, "bond_order": 0.46}, {"atoms": "O7–H17", "length_ang": 1.249, "bond_order": 0.41}]}, {"point": "intermediate 1", "what": "an adduct", "molecules": "Ge₂H₇O₂⁻ + 3 H₂O", "free_energy_at_25_C_kJ_per_mol": {"ωB97M-V": 31.8, "PBE0-D3(BJ)": 36.0, "r²SCAN-D4": 29.8, "LC-ωPBE-D3(BJ)": 38.7, "ωB97M-V in C-PCM": 23.9}, "energy_without_thermal_terms_by_ωB97M-V_kJ_per_mol": -39.1, "centre": "Ge2", "centre's_charge": 0.69, "centre's_neighbours": [{"atoms": "Ge2–O3", "group": "OH, which leaves", "length_ang": 2.052, "bond_order": 0.43, "charge": -0.93, "hydrogen_bonds_accepted": 1}, {"atoms": "Ge2–Ge1", "group": "GeH₃", "length_ang": 2.442, "bond_order": 0.95, "charge": 0.2, "angle_from_the_leaving_atom": 92}, {"atoms": "Ge2–O6", "group": "OH", "length_ang": 2.053, "bond_order": 0.43, "charge": -0.93, "hydrogen_bonds_accepted": 1, "angle_from_the_leaving_atom": 172}, {"atoms": "Ge2–H11", "group": "H", "length_ang": 1.545, "bond_order": 0.92, "charge": -0.12, "angle_from_the_leaving_atom": 92}, {"atoms": "Ge2–H12", "group": "H", "length_ang": 1.538, "bond_order": 0.92, "charge": -0.12, "angle_from_the_leaving_atom": 86}]}, {"point": "saddle 2", "what": "Between the two ends of its descents, Ge2–O3 breaks and H18 moves from O6 to O3.", "unstable_mode_per_cm": "770i", "that_mode_mostly_changes": ["O6–H18", "O3–H18"], "free_energy_at_25_C_kJ_per_mol": {"ωB97M-V": 41.0, "PBE0-D3(BJ)": 42.7, "r²SCAN-D4": 34.9, "LC-ωPBE-D3(BJ)": 45.2, "ωB97M-V in C-PCM": 35.6}, "energy_without_thermal_terms_by_ωB97M-V_kJ_per_mol": -17.4, "centre": "Ge2", "centre's_charge": 0.67, "centre's_neighbours": [{"atoms": "Ge2–O3", "group": "OH₂, which leaves", "length_ang": 2.402, "bond_order": 0.22, "charge": -0.87, "hydrogen_bonds_accepted": 0}, {"atoms": "Ge2–Ge1", "group": "GeH₃", "length_ang": 2.433, "bond_order": 0.96, "charge": 0.24, "angle_from_the_leaving_atom": 84}, {"atoms": "Ge2–O4", "group": "OH", "length_ang": 1.923, "bond_order": 0.57, "charge": -0.91, "hydrogen_bonds_accepted": 1, "angle_from_the_leaving_atom": 171}, {"atoms": "Ge2–H11", "group": "H", "length_ang": 1.54, "bond_order": 0.93, "charge": -0.11, "angle_from_the_leaving_atom": 84}, {"atoms": "Ge2–H12", "group": "H", "length_ang": 1.531, "bond_order": 0.94, "charge": -0.1, "angle_from_the_leaving_atom": 78}], "other_changing_bonds": [{"atoms": "O3–H18", "length_ang": 1.178, "bond_order": 0.47}, {"atoms": "O6–H18", "length_ang": 1.255, "bond_order": 0.4}]}, {"point": "the products' complex", "molecules": "Ge₂H₅O⁻ + 4 H₂O", "free_energy_at_25_C_kJ_per_mol": {"ωB97M-V": 16.9, "PBE0-D3(BJ)": 12.0, "r²SCAN-D4": 8.3, "LC-ωPBE-D3(BJ)": 18.4, "ωB97M-V in C-PCM": 9.8}, "energy_without_thermal_terms_by_ωB97M-V_kJ_per_mol": -44.7, "centre": "Ge2", "centre's_charge": 0.69, "centre's_neighbours": [{"atoms": "Ge2–O3", "group": "OH₂, which leaves", "length_ang": 3.668, "bond_order": 0, "charge": -0.83, "hydrogen_bonds_accepted": 1}, {"atoms": "Ge2–Ge1", "group": "GeH₃", "length_ang": 2.445, "bond_order": 0.95, "charge": 0.21}, {"atoms": "Ge2–O4", "group": "O", "length_ang": 1.78, "bond_order": 0.87, "charge": -0.96, "hydrogen_bonds_accepted": 3}, {"atoms": "Ge2–H11", "group": "H", "length_ang": 1.554, "bond_order": 0.92, "charge": -0.13}, {"atoms": "Ge2–H12", "group": "H", "length_ang": 1.554, "bond_order": 0.92, "charge": -0.13}], "imaginary_modes_counted_as_real_per_cm": ["69i", "9i"]}], "barrier": {"at_25_C_kJ_per_mol": {"ωB97M-V": 41.0, "PBE0-D3(BJ)": 42.7, "r²SCAN-D4": 34.9, "LC-ωPBE-D3(BJ)": 45.2, "ωB97M-V in C-PCM": 35.6}, "range_over_the_methods_kJ_per_mol": 10.3, "that_range_as_percent_of_ωB97M-V's_barrier": 25, "by_ωB97M-V_it_runs": "from the separate reactants to saddle 2", "its_parts_by_ωB97M-V_kJ_per_mol": {"energy_in_a_vacuum": -66.5, "the_continuum": 49.1, "zero_point_energy": 3.0, "thermal_enthalpy": -2.1, "minus_T_times_entropy": 57.6}, "the_same_rise_by_the_structures'_B3LYP-D4_kJ_per_mol": 44.8}, "rates": [{"celsius": 25, "barrier_by_ωB97M-V_kJ_per_mol": 41.0, "log10_of_the_rate_per_second_with_1_mol_per_L_of_etchant": {"ωB97M-V": 5.6, "PBE0-D3(BJ)": 5.3, "r²SCAN-D4": 6.7, "LC-ωPBE-D3(BJ)": 4.9, "ωB97M-V in C-PCM": 6.6}, "log10_of_the_dilute_rate_constant_from_the_separate_reactants_by_ωB97M-V_L_per_mol_s": 5.6}, {"celsius": 80, "barrier_by_ωB97M-V_kJ_per_mol": 51.4, "log10_of_the_rate_per_second_with_1_mol_per_L_of_etchant": {"ωB97M-V": 5.3, "PBE0-D3(BJ)": 5.0, "r²SCAN-D4": 6.2, "LC-ωPBE-D3(BJ)": 4.6, "ωB97M-V in C-PCM": 6.1}}], "starts_in_the_search": 10185, "series": ["Ge–OH, with H or GeH₃ on the centre, in which what changes is the number of GeH₃ groups on the centre", "GeH₂(GeH₃)–OH with each etchant"], "structures_ang": {"the separate cluster": ["O 1.021 1.671 0.957", "Ge -0.526 0.808 0.470", "Ge 0.019 -1.160 -0.861", "H 1.632 1.067 1.407", "H -1.287 0.465 1.771", "H -1.271 1.908 -0.305", "H 0.928 -2.103 -0.048", "H -1.270 -1.915 -1.242", "H 0.755 -0.741 -2.148"], "the reactants' complex": ["Ge 2.465 -1.080 0.555", "Ge 1.505 0.788 -0.697", "O -0.272 0.695 -0.636", "O -1.119 -1.754 -0.341", "O -1.593 1.637 -2.678", "O -1.241 1.593 1.598", "O -1.753 -1.069 2.306", "H 2.026 -2.434 -0.050", "H 4.010 -1.049 0.557", "H 1.993 -1.059 2.027", "H 1.975 2.137 -0.087", "H 1.977 0.747 -2.177", "H -0.333 -2.320 -0.393", "H -0.767 -0.809 -0.490", "H -1.064 1.263 -1.896", "H -1.731 0.881 -3.267", "H -2.041 2.092 1.378", "H -0.865 1.280 0.702", "H -1.547 -1.436 1.416", "H -1.625 -0.103 2.171"], "saddle 1": ["Ge 1.078 -0.752 1.490", "Ge 0.563 -1.102 -0.860", "O 2.103 -0.303 -1.685", "O 1.534 2.344 -1.056", "O -0.901 2.253 0.355", "O -1.505 -1.910 0.108", "O -2.586 0.230 0.507", "H 1.433 -2.105 2.146", "H 2.299 0.181 1.648", "H -0.099 -0.146 2.276", "H 0.684 -2.546 -1.382", "H -0.423 -0.212 -1.623", "H 2.925 -0.623 -1.284", "H 1.800 1.423 -1.289", "H 0.681 2.245 -0.575", "H -0.700 2.460 1.279", "H -2.067 -0.883 0.281", "H -1.989 -2.371 -0.592", "H -1.539 1.467 0.401", "H -3.291 0.349 -0.145"], "intermediate 1": ["Ge -0.156 1.781 0.107", "Ge 1.042 -0.093 1.115", "O 2.510 -0.022 -0.317", "O -1.254 -1.908 -1.656", "O 1.102 -0.589 -2.472", "O -0.480 -0.443 2.448", "O -2.417 -1.110 0.787", "H -1.132 1.330 -1.002", "H 0.818 2.798 -0.537", "H -0.996 2.549 1.158", "H 2.045 0.224 2.248", "H 0.853 -1.557 0.687", "H 1.672 -0.333 -1.679", "H -1.581 -1.575 -0.791", "H -0.435 -1.401 -1.857", "H 0.827 0.254 -2.862", "H -0.695 0.360 2.946", "H -1.714 -0.827 1.455", "H -2.911 -0.300 0.592", "H 2.902 0.864 -0.368"], "saddle 2": ["Ge -0.023 0.860 1.730", "Ge -1.513 0.376 -0.130", "O -1.425 -1.880 0.690", "O -1.469 2.072 -1.036", "O 1.250 2.053 -1.665", "O 0.824 -2.504 0.012", "O 2.072 -0.618 -1.335", "H -0.577 0.252 3.038", "H 0.104 2.388 1.931", "H 1.391 0.291 1.507", "H -3.014 0.274 0.198", "H -1.050 -0.398 -1.368", "H -1.492 -1.926 1.655", "H -1.670 2.798 -0.427", "H 1.471 1.105 -1.525", "H 0.287 2.122 -1.466", "H 1.342 -2.718 0.801", "H -0.327 -2.199 0.406", "H 1.584 -1.337 -0.811", "H 2.236 -1.011 -2.204"], "the products' complex": ["Ge 0.497 2.417 -1.173", "Ge -0.136 0.145 -1.815", "O 1.833 -1.711 0.661", "O -0.392 -0.840 -0.354", "O 1.565 0.258 2.636", "O -1.057 0.622 1.701", "O -2.211 -2.705 -0.488", "H 0.775 3.316 -2.400", "H -0.624 3.090 -0.347", "H 1.770 2.408 -0.298", "H 0.983 -0.496 -2.682", "H -1.439 0.164 -2.662", "H 1.666 -2.609 0.981", "H 0.953 -1.407 0.241", "H 0.637 0.488 2.401", "H 1.770 -0.466 2.001", "H -0.831 0.066 0.878", "H -1.209 1.516 1.360", "H -1.516 -1.966 -0.448", "H -3.033 -2.288 -0.194"]}, "run_times": ["search by a learned potential (OrbMol-v2) plus a model of solvation, 2 runs (11 to 20 atoms): 298 to 1,085 s each on 16 vCPUs (AMD EPYC).", "convergence of saddles, with the descents to their ends, by B3LYP-D4 in C-PCM water, in PySCF, 2 runs (20 atoms): 384 to 422 s each on 8 vCPUs (AMD EPYC).", "relaxation of the lowest candidates by B3LYP-D4 in C-PCM water, in PySCF, 3 runs (20 atoms): 235 to 342 s each on 8 vCPUs (AMD EPYC).", "vibrations by B3LYP-D4 in C-PCM water, in PySCF, 5 runs (20 atoms): 331 to 504 s each on 16 vCPUs (AMD EPYC, Intel Xeon).", "search by a learned potential (OrbMol-v2) plus a model of solvation, 2 runs (3 to 9 atoms): 10 to 26 s each on 4 vCPUs (AMD EPYC).", "relaxation of the lowest candidates by B3LYP-D4 in C-PCM water, in PySCF, 3 runs (3 to 11 atoms): 17 to 108 s each on 4 vCPUs (AMD EPYC).", "vibrations by B3LYP-D4 in C-PCM water, in PySCF, 3 runs (3 to 11 atoms): 7 to 104 s each on 4 vCPUs (AMD EPYC).", "def2-TZVPD single points in PySCF, in four functionals in SMD water, and in ωB97M-V also in C-PCM and a vacuum, 8 runs (3 to 20 atoms): 18 to 509 s each on 4 vCPUs (AMD EPYC, Intel Xeon)."]}